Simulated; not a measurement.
{"property": "energy of slip along a plane", "host": "RhAl", "host_structure": "B2", "slip": "slip by [0 0 1] on (1 1 0)", "condition": "−2% of biaxial strain", "series": ["The slip by [0 0 1] on (1 1 0) in B2 RhAl, by biaxial strain"], "definition": "It's the generalised stacking-fault energy: the excess over the perfect crystal, for each unit of area, as the crystal above a plane slips on that below. Its highest value is the unstable fault energy, and isn't a dislocation's Peierls barrier. On the straight path the atoms and the cell relax only along the normal. Its second half mirrors its first. On the free path they also relax sideways, at right angles to the vector. No atom relaxes along the vector, and the plane keeps its smallest cell, so a lower route may exist. The strain lies in the fault's plane, and the crystal is free along the normal.", "method": "r²SCAN, with plane waves and PAW, in a leaning periodic cell of 20 atoms with no vacuum, and one slip plane in its 21 Å. The learned potential PET-MAD mapped 121 shifts, up to 1.0 Å to either side of the straight path, in the unstrained neutral crystal. Its lowest route gave the free path's starts. The plane waves faded out smoothly about a cutoff of 450 eV, with Gaussian smearing of 0.2 eV, and energies are taken to zero width. It was relaxed on 11×8×2 (generalised) k-points, and its energy is on 19×14×2 (generalised). The DFT code's search for lower electronic states ran on each final structure, and included magnetic ones. PBEsol, RPBE and LDA repeated the highest points as single points on r²SCAN's structures, at 360, 360 and 360 eV. The structures were scaled by 0.998 for PBEsol, 1.014 for RPBE and 0.990 for LDA, which brings the pure host to that functional's own volume. There is no spin–orbit coupling, and no vibration or temperature. Neighbours are listed out to 3.15 Å, or to 1.22 times the nearest one's distance if that is more.", "known_errors": "The energy of slip hasn't been checked against measurements. Cells half as long again moved six curves' tops by 0.3% on average. A search on a wider grid, with about four times the points, found no lower unbroken path for any of 20 curves drawn at random. The effect of strain or of carriers hasn't been checked against measurements.", "geometry_r2SCAN": {"vector_in_the_printed_cells_ang": [-2.919, 0.0, 0.0], "its_length_ang": 2.919, "gap_between_the_atomic_planes_ang": 2.137}, "straight_path": {"highest_energy_mJ_per_m2": {"r2SCAN": 1561, "PBEsol": 1515, "RPBE": 1291, "LDA": 1546}, "agreement": "The methods agree on the sign. They span 270, or 18% of their mean size.", "its_share_of_the_vector": 0.5, "steepest_slope_r2SCAN_GPa": 16.97, "curve_r2SCAN": {"share_of_the_vector": [0.1, 0.2, 0.3, 0.4, 0.5], "energy_mJ_per_m2": [210, 673, 1135, 1450, 1561], "restoring_stress_GPa": [13.05, 16.81, 13.59, 7.28, 0.0], "expansion_along_the_normal_ang": [0.04, 0.13, 0.22, 0.28, 0.31], "shortest_distance_across_the_plane_ang": ["Rh–Al 2.48", "Rh–Al 2.44", "Rh–Al 2.45", "Rh–Al 2.46", "Rh–Al 2.47"]}, "at_the_highest_point_r2SCAN": {"on_the_coarser_mesh_mJ_per_m2": 1565, "nearest_inequivalent_atoms": [{"element": "Rh", "height_ang": -3.31, "neighbours_ang": "4 Al at 2.530, 2 Al at 2.542, 2 Al at 2.570, 2 Rh at 2.919, 2 Rh at 2.945, 2 Rh at 3.047", "bader_charge_e": -2.32}, {"element": "Al", "height_ang": -3.22, "neighbours_ang": "4 Rh at 2.530, 2 Rh at 2.598, 2 Rh at 2.635, 2 Al at 2.867, 2 Al at 2.919, 2 Al at 3.022", "bader_charge_e": 2.17}, {"element": "Al", "height_ang": -1.23, "neighbours_ang": "1 Rh at 2.465, 4 Rh at 2.533, 2 Rh at 2.542, 2 Al at 2.867, 2 Al at 2.919", "bader_charge_e": 2.02}, {"element": "Rh", "height_ang": -1.07, "neighbours_ang": "1 Al at 2.465, 4 Al at 2.533, 2 Al at 2.598, 2 Rh at 2.919, 2 Rh at 3.047", "bader_charge_e": -1.94}, {"element": "Rh", "height_ang": 1.23, "neighbours_ang": "1 Al at 2.465, 4 Al at 2.533, 2 Al at 2.598, 2 Rh at 2.919, 2 Rh at 3.047", "bader_charge_e": -1.94}, {"element": "Al", "height_ang": 1.39, "neighbours_ang": "1 Rh at 2.465, 4 Rh at 2.533, 2 Rh at 2.542, 2 Al at 2.867, 2 Al at 2.919", "bader_charge_e": 2.02}], "cell_ang": [[2.919, 0.0, 0.0], [0.0, 4.128, 0.0], [-1.46, 0.0, 21.677]], "atoms_ang": ["Rh 0.000 0.000 1.037", "Al 1.460 2.064 1.035", "Rh 0.000 2.064 3.167", "Al 1.460 0.000 3.181", "Rh 0.000 0.000 5.311", "Al 1.460 2.064 5.297", "Rh 0.000 2.064 7.412", "Al 1.460 0.000 7.505", "Rh 0.000 0.000 9.654", "Al 1.460 2.064 9.494", "Rh 1.460 2.064 11.959", "Al 0.000 0.000 12.119", "Rh 1.460 0.000 14.201", "Al 0.000 2.064 14.108", "Rh 1.460 2.064 16.302", "Al 0.000 0.000 16.316", "Rh 1.460 0.000 18.446", "Al 0.000 2.064 18.432", "Rh 1.460 2.064 20.576", "Al 0.000 0.000 20.579"]}}, "free_path": "It leapt 1.0 Å sideways between two points, past a ridge that wasn't calculated, so it gives no barrier.", "perfect_crystal_r2SCAN": {"space_group": "Pm-3m (221)", "unstrained_cell_to_which_the_indices_refer": {"a_ang": 2.979, "b_ang": 2.979, "c_ang": 2.979, "alpha": 90.0, "beta": 90.0, "gamma": 90.0}, "bulk_modulus_at_fixed_shape_and_sites_GPa": 213, "stress_xx_yy_zz_GPa_tension_positive": [-8.9, -9.4, 0.0], "atoms": [{"element": "Rh", "neighbours_ang": "4 Al at 2.528, 4 Al at 2.588, 2 Rh at 2.919, 4 Rh at 2.971", "bader_charge_e": -2.18}, {"element": "Al", "neighbours_ang": "4 Rh at 2.528, 4 Rh at 2.588, 2 Al at 2.919, 4 Al at 2.971", "bader_charge_e": 2.18}]}, "run_times": ["r²SCAN relaxation of the perfect crystal, in the DFT code (2 atoms): 13 s on 8 vCPUs (AMD EPYC).", "a search of paths of slip on the learned potential PET-MAD (12 atoms): 22 s on 16 vCPUs (AMD EPYC).", "r²SCAN single points of the perfect crystal, in the DFT code (20 atoms): 275 s on 8 vCPUs (Intel Xeon).", "r²SCAN relaxations and single points along a slip, in the DFT code, 3 runs (20 atoms): 623 to 4,672 s each on 16 vCPUs (AMD EPYC 9755, Intel Xeon).", "PBEsol search for the perfect crystal's volume, in the DFT code (2 atoms): 5 s on 8 vCPUs (AMD EPYC).", "PBEsol single points on r²SCAN's structures, in the DFT code (20 atoms): 216 s on 16 vCPUs (AMD EPYC 9755).", "RPBE search for the perfect crystal's volume, in the DFT code (2 atoms): 7 s on 8 vCPUs (AMD EPYC).", "RPBE single points on r²SCAN's structures, in the DFT code (20 atoms): 240 s on 16 vCPUs (Intel Xeon).", "LDA search for the perfect crystal's volume, in the DFT code (2 atoms): 5 s on 8 vCPUs (AMD EPYC).", "LDA single points on r²SCAN's structures, in the DFT code (20 atoms): 221 s on 16 vCPUs (Intel Xeon Platinum 8488C)."]}